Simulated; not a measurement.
{"series": "O at the Σ9 (114)[1-10] symmetric tilt boundary of fcc metals", "what_changes": "the host", "about": "These values are gathered from the members' own records, and the series may have further members that aren't given here. A pair of members is compared in the methods that have both. The methods disagree on it if two put it in opposite orders, each by more than any stated margin, and it's otherwise too close to tell if one is within that margin. Signs are counted likewise. A percentage is null where the mean size is within the margin. Agreement between methods doesn't show that they're right.", "quantities": [{"quantity": "segregation energy, in eV: the guest's lowest form at the boundary less its lowest in the bulk, so negative where it's bound", "methods_and_checks": ["r²SCAN relaxations, from a learned potential's search, with the other methods as single points on those structures, scaled to their own lattices. They're at 0 K, with one guest in a small periodic cell. In our tests on 14 cases in metals, twice the area moved the lowest segregation energy by 0.04 eV on average (6% of the mean size, and at most 0.20 eV), and the change in the work of separation by 0.05 eV on average (5% of the mean size, and at most 0.39 eV). Harder searches on other potentials found a form over 0.05 eV lower, in the bulk or at the boundary, in none of 40 random cases, and on the faces in 1 of 40. This sort missed its lab check, of segregation energies in metals. Differences between guests' enthalpies in one metal were off by 0.43 eV, or 139% of their measured size. The median of three of our higher-energy boundaries stood for a polycrystal. Ours is the lowest site's energy at 0 K, while a measurement is made hot, and averages over many sites."], "members": [{"member": "Cu", "r²SCAN": -0.69, "PBEsol": -0.71, "RPBE": -0.57}, {"member": "Rh", "r²SCAN": -1.24, "PBEsol": -1.3, "RPBE": -1.13}, {"member": "Ir", "r²SCAN": -1.52, "PBEsol": -1.55, "RPBE": -1.37}], "agreement": {"margin": 0.05, "all methods": {"on_each_member's_sign": {"agree": 3, "disagree": 0}, "on_each_pair's_order": {"agree": 3, "disagree": 0}}, "PBEsol against r²SCAN": {"on_each_member's_sign": {"agree": 3, "disagree": 0}, "on_each_pair's_order": {"agree": 3, "disagree": 0}, "mean_difference": -0.0367, "mean_absolute_difference_as_percent_of_the_mean_size": 3.2, "mean_absolute_difference_in_changes_between_members_as_percent_of_their_mean_size": 4.8}, "RPBE against r²SCAN": {"on_each_member's_sign": {"agree": 3, "disagree": 0}, "on_each_pair's_order": {"agree": 3, "disagree": 0}, "mean_difference": 0.127, "mean_absolute_difference_as_percent_of_the_mean_size": 11.0, "mean_absolute_difference_in_changes_between_members_as_percent_of_their_mean_size": 4.8}}}, {"quantity": "change in the ideal work of separation, in eV for each guest, when the boundary is parted into two free faces, with the guest in its lowest form on or just under either face", "methods_and_checks": ["r²SCAN relaxations, from a learned potential's search, with the other methods as single points on those structures, scaled to their own lattices. They're at 0 K, with one guest in a small periodic cell. In our tests on 14 cases in metals, twice the area moved the lowest segregation energy by 0.04 eV on average (6% of the mean size, and at most 0.20 eV), and the change in the work of separation by 0.05 eV on average (5% of the mean size, and at most 0.39 eV). Harder searches on other potentials found a form over 0.05 eV lower, in the bulk or at the boundary, in none of 40 random cases, and on the faces in 1 of 40. This sort passed its lab check, of the sign of a guest's effect on cohesion in metals. Most of those measurements are loose, and the size of the change is unchecked."], "members": [{"member": "Cu", "r²SCAN": -1.44, "PBEsol": -1.56, "RPBE": -1.47}, {"member": "Rh", "note": "In r²SCAN, on the faces, the cell without the guest is magnetic, which may be an artefact. So its faces are metastable, and the value of a guest that disturbs them is unsure by up to about 0.5 eV.", "r²SCAN": -2.11, "PBEsol": -2.34, "RPBE": -2.18}, {"member": "Ir", "note": "The parted cell's thin grains or its second boundary changed as it relaxed. ", "r²SCAN": -2.53, "PBEsol": -2.82, "RPBE": -2.61}], "agreement": {"margin": 0.05, "all methods": {"on_each_member's_sign": {"agree": 3, "disagree": 0}, "on_each_pair's_order": {"agree": 3, "disagree": 0}}, "PBEsol against r²SCAN": {"on_each_member's_sign": {"agree": 3, "disagree": 0}, "on_each_pair's_order": {"agree": 3, "disagree": 0}, "mean_difference": -0.213, "mean_absolute_difference_as_percent_of_the_mean_size": 10.5, "mean_absolute_difference_in_changes_between_members_as_percent_of_their_mean_size": 15.6}, "RPBE against r²SCAN": {"on_each_member's_sign": {"agree": 3, "disagree": 0}, "on_each_pair's_order": {"agree": 3, "disagree": 0}, "mean_difference": -0.06, "mean_absolute_difference_as_percent_of_the_mean_size": 3.0, "mean_absolute_difference_in_changes_between_members_as_percent_of_their_mean_size": 4.6}}}]}